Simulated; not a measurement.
{"material": "amorphous Si₇₁Mg₂₀Al₉ oxide", "family": "silicate, aluminate and oxynitride glasses", "design": {"Al": 9, "Mg": 20, "Sr": 0, "La": 0, "Y": 0, "Sc": 0, "Ta": 0, "Ti": 0, "nitrogen": 0}, "nominal_atomic_percent": {"Si": 25.77, "Mg": 7.26, "Al": 3.27, "O": 63.7}, "method": "One small cell of this glass, which a learned potential quenched from the melt. r²SCAN in the DFT code relaxed the atoms without spin, in a cell whose volume the potential had set, and HSE06 was run on the result. A gap lies between a cell's highest filled and lowest empty levels at Γ, so tail and defect states count. The formation energy is from the elements' crystals and O₂ and N₂ molecules, with no correction. The quench is many orders of magnitude faster than any real melt's, and the glass has no hydrogen or pores, so a deposited film may be denser or lighter. This composition may crystallise or unmix when it is really melted.", "check_against_measurements": "None of these values has been checked against measurements.", "atoms_in_the_cell": {"Al": 2, "Mg": 6, "O": 51, "Si": 21}, "shows_crystalline_order": false, "formation_energy_ev_per_atom": -2.927, "r2scan_gap_ev": 4.453, "hse06_gap_ev": 5.534, "relaxation": {"converged": true, "steps": 8, "energy_change_ev": -0.101, "largest_force_left_ev_per_angstrom": 0.028}, "structure_from_the_learned_potential": {"cubic_cell_side_angstrom": 10.426, "positions_angstrom": {"Al": [[9.737, 9.683, 9.012], [8.05, 3.815, 1.673]], "Mg": [[9.146, 2.371, 4.567], [8.477, 7.188, 9.543], [7.578, 0.037, 6.312], [6.508, 4.954, 9.422], [9.826, 4.661, 6.135], [4.705, 0.942, 5.962]], "O": [[7.193, 0.213, 2.048], [7.623, 2.667, 2.955], [2.808, 0.258, 5.832], [2.653, 8.816, 0.201], [4.658, 7.367, 6.777], [9.398, 9.381, 2.726], [9.113, 10.216, 0.129], [1.159, 8.705, 4.093], [9.662, 6.487, 6.589], [2.636, 1.78, 3.774], [5.047, 5.181, 3.142], [1.699, 6.214, 0.031], [7.254, 7.464, 6.156], [2.233, 6.904, 5.759], [6.395, 4.267, 0.995], [3.567, 0.951, 10.159], [10.303, 3.916, 4.327], [2.095, 3.381, 10.334], [2.556, 7.456, 8.335], [3.106, 7.052, 3.274], [8.268, 3.415, 6.138], [0.587, 6.311, 3.739], [6.396, 6.903, 9.739], [1.295, 4.537, 2.035], [9.066, 3.138, 0.406], [3.802, 4.984, 0.901], [10.183, 3.302, 8.227], [4.053, 3.027, 8.682], [3.757, 0.076, 2.057], [5.257, 7.352, 1.737], [9.876, 0.604, 7.868], [0.308, 8.291, 9.52], [0.303, 0.633, 4.392], [5.385, 1.186, 3.798], [7.636, 8.321, 0.924], [0.919, 2.182, 6.161], [5.826, 9.628, 5.999], [5.915, 4.234, 7.41], [7.613, 3.043, 8.728], [5.472, 7.559, 4.298], [7.945, 0.782, 4.555], [8.659, 8.606, 7.995], [4.412, 2.745, 2.044], [1.744, 1.566, 8.579], [5.222, 9.309, 0.086], [6.486, 1.578, 6.879], [9.278, 9.003, 5.454], [8.602, 5.269, 9.324], [4.093, 2.855, 6.006], [3.413, 5.16, 7.339], [9.064, 5.072, 2.332]], "Si": [[4.703, 6.79, 3.132], [1.809, 7.7, 9.755], [1.778, 1.185, 5.076], [7.079, 3.03, 7.169], [4.29, 3.796, 7.241], [8.4, 9.7, 1.463], [3.98, 1.443, 2.918], [2.887, 2.243, 9.473], [6.992, 1.199, 3.327], [0.074, 4.923, 3.064], [10.19, 9.517, 4.149], [1.802, 7.229, 4.231], [5.769, 8.043, 5.818], [8.794, 7.792, 6.526], [4.947, 4.256, 1.799], [3.779, 9.967, 0.504], [0.447, 1.873, 7.704], [2.183, 4.802, 0.71], [6.056, 7.959, 0.485], [3.205, 6.741, 7.049], [8.998, 3.692, 9.339]]}}, "structure_relaxed_by_dft": {"cubic_cell_side_angstrom": 10.426, "positions_angstrom": {"Al": [[9.77, 9.69, 9.03], [8.063, 3.82, 1.642]], "Mg": [[9.192, 2.336, 4.589], [8.439, 7.177, 9.547], [7.488, 0.022, 6.246], [6.486, 4.93, 9.38], [9.756, 4.698, 6.077], [4.635, 0.887, 6.019]], "O": [[7.202, 0.225, 2.042], [7.638, 2.676, 2.925], [2.756, 0.203, 5.822], [2.646, 8.833, 0.19], [4.69, 7.334, 6.856], [9.378, 9.352, 2.734], [9.131, 10.214, 0.146], [1.161, 8.689, 4.106], [9.68, 6.519, 6.601], [2.649, 1.78, 3.778], [5.046, 5.155, 3.147], [1.706, 6.218, 0.04], [7.257, 7.476, 6.182], [2.289, 6.909, 5.749], [6.396, 4.274, 0.975], [3.551, 0.954, 10.138], [10.269, 3.917, 4.292], [2.092, 3.394, 10.37], [2.546, 7.458, 8.332], [3.079, 7.006, 3.249], [8.274, 3.383, 6.124], [0.556, 6.298, 3.795], [6.37, 6.886, 9.758], [1.318, 4.569, 2.061], [9.078, 3.155, 0.369], [3.816, 5.012, 0.903], [10.198, 3.326, 8.214], [4.168, 3.137, 8.823], [3.766, 0.088, 2.048], [5.254, 7.36, 1.769], [10.016, 0.626, 7.95], [0.31, 8.274, 9.53], [0.309, 0.614, 4.344], [5.39, 1.207, 3.792], [7.625, 8.321, 0.906], [0.869, 2.171, 6.103], [5.763, 9.6, 5.981], [5.922, 4.222, 7.356], [7.614, 3.027, 8.696], [5.424, 7.494, 4.353], [7.934, 0.805, 4.546], [8.662, 8.635, 8.008], [4.414, 2.749, 2.022], [1.904, 1.734, 8.435], [5.21, 9.298, 0.088], [6.453, 1.562, 6.856], [9.273, 9.02, 5.46], [8.565, 5.268, 9.279], [3.995, 2.753, 6.163], [3.397, 5.137, 7.345], [9.084, 5.088, 2.28]], "Si": [[4.683, 6.756, 3.15], [1.811, 7.697, 9.755], [1.773, 1.158, 5.059], [7.076, 3.0, 7.14], [4.295, 3.779, 7.297], [8.391, 9.692, 1.466], [3.989, 1.455, 2.916], [2.946, 2.315, 9.501], [6.994, 1.225, 3.312], [0.066, 4.936, 3.054], [10.192, 9.496, 4.141], [1.802, 7.213, 4.238], [5.753, 8.009, 5.849], [8.806, 7.818, 6.54], [4.957, 4.261, 1.786], [3.775, 9.979, 0.499], [0.513, 1.927, 7.686], [2.199, 4.821, 0.735], [6.039, 7.948, 0.498], [3.216, 6.723, 7.063], [8.989, 3.698, 9.301]]}}, "run_times": ["a learned potential's quench at 7 K/ps in LAMMPS, 4 melts to a run, 4 runs (397 to 402 atoms): 4,212 to 4,340 s each on 4 vCPUs (AMD EPYC).", "a learned potential's quench of 6 small cells in LAMMPS (80 atoms): 254 s on 4 vCPUs (AMD EPYC).", "r²SCAN relaxation, 6 runs (80 to 82 atoms): 24 to 145 s each on 16 vCPUs (Intel Xeon).", "r²SCAN single point, 6 runs (80 to 82 atoms): 8 to 21 s each on 16 vCPUs (Intel Xeon).", "HSE06 single point, 6 runs (80 to 82 atoms): 18 to 48 s each on 16 vCPUs (Intel Xeon)."]}